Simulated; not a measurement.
{"series": "Zn clusters on bare α-Al₂O₃(0001)", "what_changes": "the number of atoms", "about": "These values are gathered from the members' own records, and the series may have further members that aren't given here. A pair of members is compared in the methods that have both. The methods disagree on it if two put it in opposite orders, each by more than any stated margin, and it's otherwise too close to tell if one is within that margin. Signs are counted likewise. A percentage is null where the mean size is within the margin. Agreement between methods doesn't show that they're right.", "quantities": [{"quantity": "binding of the last atom, against a lone adatom, in eV", "methods_and_checks": ["Slab DFT in our DFT code, on the lowest flat and heaped clusters that a search with learned potentials and DFT found. Each semilocal method relaxed those, and any hybrid's or VASP's values are single points. A positive binding is a gain. One that breaks or much stretches a bond of the slab counts as reacted, and is used only where no other was found, or where most clusters react. A cluster is heaped if an atom sits on top of others, or stands over 1.2 Å above one and clearly further from the slab, so an upright one counts. Any other is called flat, and can be tilted, puckered or even three-dimensional. Either may be a saddle. This method missed our own marks against measurements. In r²SCAN+rVV10, dimers' binding on metals had a median error of 47% (0.09 eV; always guessing the measured median gives 34%), too strong in 6 of 14, with the right sign in 10 of 11 changes over 0.1 eV. Lone atoms' binding, nearly all on metals, had a median error of 26% (0.53 eV; always guessing the measured median gives 15%), too strong in 21 of 26, with the right sign in 48 of 62 changes over 0.1 eV. Whether the flat cluster of six is the lower gave the observed wetting in 50 of 59 pairs, and wrongly said 'wets' in 9 and 'does not wet' in 0, while guessing that metals alone are wetted gets 50. No nitride, silica or passivated face was among these. The search can miss a form's lowest cluster, and the slab, its mesh or a sheet's cell can be too small. A search of twice the effort from another seed, on 25 random pairs whose surface mostly stays intact, ended over 0.1 eV lower for 8 of 129 structures and as much higher for 1 (by at most 1.2 eV, or 11% of that one's binding against free atoms). It found 6 forms that the first hadn't, and missed 3. With a denser mesh (and a metal one layer thicker) or a wider sheet, the binding per atom of 12 clusters of four against free atoms moved by at most 0.09 eV (2%). Heaped less flat moved by at most 0.11 eV (10% of its mean size), but for one case whose new search missed the lowest heap, by 2.0 eV."], "members": [{"member": "2 atoms", "note": "Its own record lists doubts.", "r²SCAN+rVV10": 0.54, "PBEsol": 0.45, "rev-vdW-DF2": 0.08, "HSE06+D3(BJ)": 0.42}, {"member": "3 atoms", "note": "Its flat form's atoms differ in height by 1.0 Å, so that form isn't a level layer. Its own record lists doubts.", "r²SCAN+rVV10": 0.56, "PBEsol": 0.53, "rev-vdW-DF2": 0.23}, {"member": "4 atoms", "note": "Its flat form's atoms differ in height by 1.2 Å, so that form isn't a level layer. Its own record lists doubts.", "r²SCAN+rVV10": 0.8, "PBEsol": 0.86, "rev-vdW-DF2": 0.43}, {"member": "5 atoms", "note": "Its flat form's atoms differ in height by 1.4 Å, so that form isn't a level layer. Its own record lists doubts.", "r²SCAN+rVV10": 1.11, "PBEsol": 0.98, "rev-vdW-DF2": 0.52}, {"member": "6 atoms", "note": "Its flat form's atoms differ in height by 1.2 Å, so that form isn't a level layer. Its own record lists doubts.", "r²SCAN+rVV10": 1.53, "PBEsol": 1.46, "rev-vdW-DF2": 0.72}], "agreement": {"margin": 0.05, "all methods": {"on_each_member's_sign": {"agree": 5, "disagree": 0}, "on_each_pair's_order": {"agree": 9, "disagree": 0, "too_close_to_tell": 1}}, "PBEsol against r²SCAN+rVV10": {"on_each_member's_sign": {"agree": 5, "disagree": 0}, "on_each_pair's_order": {"agree": 9, "disagree": 0, "too_close_to_tell": 1}, "mean_difference": -0.052, "mean_absolute_difference_as_percent_of_the_mean_size": 8.4, "mean_absolute_difference_in_changes_between_members_as_percent_of_their_mean_size": 17.4}, "rev-vdW-DF2 against r²SCAN+rVV10": {"on_each_member's_sign": {"agree": 5, "disagree": 0}, "on_each_pair's_order": {"agree": 9, "disagree": 0, "too_close_to_tell": 1}, "mean_difference": -0.512, "mean_absolute_difference_as_percent_of_the_mean_size": 56.4, "mean_absolute_difference_in_changes_between_members_as_percent_of_their_mean_size": 46.6}}}, {"quantity": "energy per atom over the bulk metal, in eV", "methods_and_checks": ["Slab DFT in our DFT code, on the lowest flat and heaped clusters that a search with learned potentials and DFT found. Each semilocal method relaxed those, and any hybrid's or VASP's values are single points. A positive binding is a gain. One that breaks or much stretches a bond of the slab counts as reacted, and is used only where no other was found, or where most clusters react. A cluster is heaped if an atom sits on top of others, or stands over 1.2 Å above one and clearly further from the slab, so an upright one counts. Any other is called flat, and can be tilted, puckered or even three-dimensional. Either may be a saddle. This method missed our own marks against measurements. In r²SCAN+rVV10, dimers' binding on metals had a median error of 47% (0.09 eV; always guessing the measured median gives 34%), too strong in 6 of 14, with the right sign in 10 of 11 changes over 0.1 eV. Lone atoms' binding, nearly all on metals, had a median error of 26% (0.53 eV; always guessing the measured median gives 15%), too strong in 21 of 26, with the right sign in 48 of 62 changes over 0.1 eV. Whether the flat cluster of six is the lower gave the observed wetting in 50 of 59 pairs, and wrongly said 'wets' in 9 and 'does not wet' in 0, while guessing that metals alone are wetted gets 50. No nitride, silica or passivated face was among these. The search can miss a form's lowest cluster, and the slab, its mesh or a sheet's cell can be too small. A search of twice the effort from another seed, on 25 random pairs whose surface mostly stays intact, ended over 0.1 eV lower for 8 of 129 structures and as much higher for 1 (by at most 1.2 eV, or 11% of that one's binding against free atoms). It found 6 forms that the first hadn't, and missed 3. With a denser mesh (and a metal one layer thicker) or a wider sheet, the binding per atom of 12 clusters of four against free atoms moved by at most 0.09 eV (2%). Heaped less flat moved by at most 0.11 eV (10% of its mean size), but for one case whose new search missed the lowest heap, by 2.0 eV."], "members": [{"member": "2 atoms", "note": "Its own record lists doubts.", "r²SCAN+rVV10": 1.04, "PBEsol": 1.07, "rev-vdW-DF2": 0.75}, {"member": "3 atoms", "note": "Its flat form's atoms differ in height by 1.0 Å, so that form isn't a level layer. Its own record lists doubts.", "r²SCAN+rVV10": 0.94, "PBEsol": 0.97, "rev-vdW-DF2": 0.69}, {"member": "4 atoms", "note": "Its flat form's atoms differ in height by 1.2 Å, so that form isn't a level layer. Its own record lists doubts.", "r²SCAN+rVV10": 0.83, "PBEsol": 0.83, "rev-vdW-DF2": 0.61}, {"member": "5 atoms", "note": "Its flat form's atoms differ in height by 1.4 Å, so that form isn't a level layer. Its own record lists doubts.", "r²SCAN+rVV10": 0.7, "PBEsol": 0.73, "rev-vdW-DF2": 0.54}, {"member": "6 atoms", "note": "Its flat form's atoms differ in height by 1.2 Å, so that form isn't a level layer. Its own record lists doubts.", "r²SCAN+rVV10": 0.55, "PBEsol": 0.58, "rev-vdW-DF2": 0.46}], "agreement": {"margin": 0.04, "all methods": {"on_each_member's_sign": {"agree": 5, "disagree": 0}, "on_each_pair's_order": {"agree": 10, "disagree": 0}}, "PBEsol against r²SCAN+rVV10": {"on_each_member's_sign": {"agree": 5, "disagree": 0}, "on_each_pair's_order": {"agree": 10, "disagree": 0}, "mean_difference": 0.024, "mean_absolute_difference_as_percent_of_the_mean_size": 3.0, "mean_absolute_difference_in_changes_between_members_as_percent_of_their_mean_size": 4.9}, "rev-vdW-DF2 against r²SCAN+rVV10": {"on_each_member's_sign": {"agree": 5, "disagree": 0}, "on_each_pair's_order": {"agree": 10, "disagree": 0}, "mean_difference": -0.202, "mean_absolute_difference_as_percent_of_the_mean_size": 24.9, "mean_absolute_difference_in_changes_between_members_as_percent_of_their_mean_size": 40.2}}}, {"quantity": "heaped less flat, for the whole cluster (positive if flat is lower), in eV", "methods_and_checks": ["Slab DFT in our DFT code, on the lowest flat and heaped clusters that a search with learned potentials and DFT found. Each semilocal method relaxed those, and any hybrid's or VASP's values are single points. A positive binding is a gain. One that breaks or much stretches a bond of the slab counts as reacted, and is used only where no other was found, or where most clusters react. A cluster is heaped if an atom sits on top of others, or stands over 1.2 Å above one and clearly further from the slab, so an upright one counts. Any other is called flat, and can be tilted, puckered or even three-dimensional. Either may be a saddle. This method missed our own marks against measurements. In r²SCAN+rVV10, dimers' binding on metals had a median error of 47% (0.09 eV; always guessing the measured median gives 34%), too strong in 6 of 14, with the right sign in 10 of 11 changes over 0.1 eV. Lone atoms' binding, nearly all on metals, had a median error of 26% (0.53 eV; always guessing the measured median gives 15%), too strong in 21 of 26, with the right sign in 48 of 62 changes over 0.1 eV. Whether the flat cluster of six is the lower gave the observed wetting in 50 of 59 pairs, and wrongly said 'wets' in 9 and 'does not wet' in 0, while guessing that metals alone are wetted gets 50. No nitride, silica or passivated face was among these. The search can miss a form's lowest cluster, and the slab, its mesh or a sheet's cell can be too small. A search of twice the effort from another seed, on 25 random pairs whose surface mostly stays intact, ended over 0.1 eV lower for 8 of 129 structures and as much higher for 1 (by at most 1.2 eV, or 11% of that one's binding against free atoms). It found 6 forms that the first hadn't, and missed 3. With a denser mesh (and a metal one layer thicker) or a wider sheet, the binding per atom of 12 clusters of four against free atoms moved by at most 0.09 eV (2%). Heaped less flat moved by at most 0.11 eV (10% of its mean size), but for one case whose new search missed the lowest heap, by 2.0 eV."], "members": [{"member": "3 atoms", "note": "Its flat form's atoms differ in height by 1.0 Å, so that form isn't a level layer. Its own record lists doubts.", "r²SCAN+rVV10": 0.22, "PBEsol": 0.2, "rev-vdW-DF2": 0.15}, {"member": "4 atoms", "note": "Its flat form's atoms differ in height by 1.2 Å, so that form isn't a level layer. Its own record lists doubts.", "r²SCAN+rVV10": -0.07, "PBEsol": -0.16, "rev-vdW-DF2": -0.23, "HSE06+D3(BJ)": -0.16}, {"member": "5 atoms", "note": "Its flat form's atoms differ in height by 1.4 Å, so that form isn't a level layer. Its own record lists doubts.", "r²SCAN+rVV10": 0.06, "PBEsol": 0.11, "rev-vdW-DF2": -0.13}, {"member": "6 atoms", "note": "Its flat form's atoms differ in height by 1.2 Å, so that form isn't a level layer. Its own record lists doubts.", "r²SCAN+rVV10": 0.78, "PBEsol": 0.77, "rev-vdW-DF2": 0.27, "HSE06+D3(BJ)": 0.74}], "agreement": {"margin": 0.05, "all methods": {"on_each_member's_sign": {"agree": 3, "disagree": 1}, "on_each_pair's_order": {"agree": 6, "disagree": 0}}, "PBEsol against r²SCAN+rVV10": {"on_each_member's_sign": {"agree": 4, "disagree": 0}, "on_each_pair's_order": {"agree": 6, "disagree": 0}, "mean_difference": -0.0175, "mean_absolute_difference_as_percent_of_the_mean_size": 15.0, "mean_absolute_difference_in_changes_between_members_as_percent_of_their_mean_size": 15.9}, "rev-vdW-DF2 against r²SCAN+rVV10": {"on_each_member's_sign": {"agree": 3, "disagree": 1}, "on_each_pair's_order": {"agree": 6, "disagree": 0}, "mean_difference": -0.233, "mean_absolute_difference_as_percent_of_the_mean_size": 82.3, "mean_absolute_difference_in_changes_between_members_as_percent_of_their_mean_size": 49.8}, "HSE06+D3(BJ) against r²SCAN+rVV10": {"on_each_member's_sign": {"agree": 2, "disagree": 0}, "on_each_pair's_order": {"agree": 1, "disagree": 0}, "mean_difference": -0.065, "mean_absolute_difference_as_percent_of_the_mean_size": 15.3, "mean_absolute_difference_in_changes_between_members_as_percent_of_their_mean_size": 5.9}}}]}